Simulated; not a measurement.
{"material": "amorphous Si₆₂Al₃₃La₅ oxide", "family": "silicate, aluminate and oxynitride glasses", "design": {"Al": 33, "Mg": 0, "Sr": 0, "La": 5, "Y": 0, "Sc": 0, "Ta": 0, "Ti": 0, "nitrogen": 0}, "nominal_atomic_percent": {"Si": 22.06, "Al": 11.74, "La": 1.78, "O": 64.41}, "method": "One small cell of this glass, which a learned potential quenched from the melt. r²SCAN in the DFT code relaxed the atoms without spin, in a cell whose volume the potential had set, and HSE06 was run on the result. A gap lies between a cell's highest filled and lowest empty levels at Γ, so tail and defect states count. The formation energy is from the elements' crystals and O₂ and N₂ molecules, with no correction. The quench is many orders of magnitude faster than any real melt's, and the glass has no hydrogen or pores, so a deposited film may be denser or lighter. This composition may crystallise or unmix when it is really melted.", "check_against_measurements": "None of these values has been checked against measurements.", "atoms_in_the_cell": {"Al": 9, "La": 1, "O": 51, "Si": 18}, "shows_crystalline_order": false, "formation_energy_ev_per_atom": -2.98, "r2scan_gap_ev": 4.025, "hse06_gap_ev": 5.895, "relaxation": {"converged": true, "steps": 9, "energy_change_ev": -0.083, "largest_force_left_ev_per_angstrom": 0.047}, "structure_from_the_learned_potential": {"cubic_cell_side_angstrom": 10.406, "positions_angstrom": {"Al": [[9.894, 2.639, 0.502], [1.792, 1.226, 1.026], [2.612, 1.2, 3.677], [6.935, 5.42, 4.829], [8.885, 1.787, 8.011], [2.219, 3.196, 9.048], [7.619, 4.01, 8.729], [8.079, 9.521, 4.023], [4.29, 2.237, 1.191]], "La": [[8.2, 2.253, 5.119]], "O": [[9.8, 0.749, 9.076], [3.805, 3.121, 9.961], [10.13, 8.793, 1.907], [9.458, 0.151, 3.712], [5.517, 1.205, 1.942], [6.529, 7.065, 4.421], [7.893, 0.529, 7.113], [3.995, 9.582, 8.575], [1.665, 1.603, 5.041], [6.367, 4.616, 9.691], [1.302, 4.598, 8.664], [10.067, 2.104, 6.622], [1.635, 6.988, 9.534], [5.592, 6.428, 2.115], [4.162, 0.619, 4.127], [1.112, 0.001, 7.168], [7.734, 8.316, 8.101], [3.794, 5.84, 5.988], [5.316, 9.02, 2.902], [9.626, 6.237, 8.512], [8.793, 3.001, 9.56], [6.4, 5.319, 6.508], [9.441, 3.616, 1.906], [7.71, 8.341, 2.571], [9.206, 6.259, 2.198], [2.209, 2.278, 7.595], [5.949, 4.374, 3.82], [4.407, 4.669, 8.212], [1.956, 6.595, 1.695], [3.418, 8.374, 0.414], [8.565, 4.691, 4.26], [7.777, 3.092, 7.277], [6.856, 0.384, 4.043], [8.564, 7.704, 0.077], [3.476, 5.093, 3.149], [1.589, 10.023, 9.832], [3.315, 8.384, 6.3], [5.045, 3.931, 1.357], [10.26, 1.043, 1.321], [5.007, 7.191, 7.894], [8.21, 8.85, 5.575], [1.204, 2.558, 10.375], [10.24, 8.632, 8.545], [0.742, 4.978, 3.406], [1.631, 0.045, 2.639], [1.376, 6.62, 6.901], [3.464, 0.688, 0.381], [5.807, 9.393, 6.699], [2.784, 2.229, 2.219], [2.095, 6.986, 4.365], [3.898, 5.815, 0.036]], "Si": [[1.228, 1.546, 6.573], [5.417, 0.249, 3.221], [0.022, 10.295, 2.458], [4.739, 4.529, 9.869], [5.013, 4.938, 2.637], [4.958, 5.731, 7.137], [0.476, 10.086, 8.616], [3.215, 9.716, 9.964], [0.895, 6.091, 8.376], [2.072, 5.891, 3.153], [4.535, 8.652, 7.348], [8.987, 7.71, 8.902], [9.586, 4.85, 2.935], [2.745, 6.89, 0.309], [2.614, 6.963, 5.899], [8.969, 7.722, 1.62], [7.435, 9.381, 6.886], [6.153, 7.662, 2.996]]}}, "structure_relaxed_by_dft": {"cubic_cell_side_angstrom": 10.406, "positions_angstrom": {"Al": [[9.911, 2.632, 0.513], [1.807, 1.22, 1.028], [2.623, 1.179, 3.686], [6.916, 5.447, 4.825], [8.898, 1.767, 8.031], [2.219, 3.176, 9.016], [7.591, 3.953, 8.763], [8.075, 9.523, 4.024], [4.29, 2.245, 1.191]], "La": [[8.214, 2.255, 5.149]], "O": [[9.825, 0.749, 9.09], [3.815, 3.105, 9.949], [10.119, 8.791, 1.872], [9.47, 0.129, 3.707], [5.534, 1.243, 1.948], [6.524, 7.092, 4.404], [7.914, 0.498, 7.159], [4.025, 9.618, 8.553], [1.628, 1.577, 5.02], [6.359, 4.605, 9.706], [1.29, 4.568, 8.601], [10.063, 2.097, 6.637], [1.638, 6.947, 9.535], [5.558, 6.456, 2.107], [4.184, 0.643, 4.154], [1.063, 10.363, 7.131], [7.747, 8.28, 8.087], [3.79, 5.862, 5.986], [5.311, 9.053, 2.898], [9.632, 6.221, 8.507], [8.795, 2.976, 9.573], [6.383, 5.324, 6.5], [9.463, 3.623, 1.925], [7.699, 8.365, 2.555], [9.173, 6.263, 2.222], [2.203, 2.204, 7.602], [5.931, 4.414, 3.812], [4.38, 4.692, 8.224], [1.946, 6.651, 1.711], [3.418, 8.381, 0.382], [8.559, 4.681, 4.271], [7.757, 3.058, 7.298], [6.87, 0.406, 4.045], [8.55, 7.651, 0.069], [3.457, 5.105, 3.136], [1.622, 10.058, 9.795], [3.319, 8.413, 6.297], [5.039, 3.937, 1.356], [10.292, 1.054, 1.349], [4.996, 7.2, 7.879], [8.228, 8.86, 5.574], [1.219, 2.562, 10.378], [10.25, 8.622, 8.608], [0.737, 5.014, 3.405], [1.649, 0.019, 2.628], [1.386, 6.647, 6.91], [3.489, 0.678, 0.397], [5.833, 9.382, 6.683], [2.795, 2.21, 2.227], [2.101, 7.016, 4.368], [3.861, 5.793, 0.062]], "Si": [[1.215, 1.502, 6.562], [5.428, 0.281, 3.227], [0.04, 10.276, 2.457], [4.721, 4.528, 9.874], [4.995, 4.957, 2.622], [4.942, 5.735, 7.135], [0.483, 10.079, 8.611], [3.236, 9.737, 9.941], [0.908, 6.074, 8.36], [2.067, 5.928, 3.157], [4.548, 8.664, 7.338], [8.997, 7.689, 8.903], [9.582, 4.858, 2.952], [2.735, 6.906, 0.313], [2.619, 6.989, 5.904], [8.949, 7.716, 1.615], [7.453, 9.367, 6.888], [6.128, 7.68, 2.983]]}}, "run_times": ["a learned potential's quench at 7 K/ps in LAMMPS, 4 melts to a run, 4 runs (399 atoms): 3,549 to 3,982 s each on 4 vCPUs (AMD EPYC).", "a learned potential's quench of 6 small cells in LAMMPS (79 atoms): 274 s on 4 vCPUs (AMD EPYC).", "r²SCAN relaxation, 6 runs (79 to 81 atoms): 25 to 67 s each on 16 vCPUs (AMD EPYC, Intel Xeon).", "r²SCAN single point, 6 runs (79 to 81 atoms): 6 to 11 s each on 16 vCPUs (AMD EPYC).", "HSE06 single point, 6 runs (79 to 81 atoms): 12 to 23 s each on 16 vCPUs (AMD EPYC)."]}